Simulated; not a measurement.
{"formula": "Ba5Os2O9Br2", "space_group": "P6_3/mmc", "property": "orbital make-up of the electronic states", "method": {"name": "r²SCAN, with Löwdin's projections of the states", "program": "our DFT code", "known_error": "In our tests on 61 crystals, our DFT code and VASP agreed within 0.05 eV on a centre and 1 point on a share nine times in ten, but another choice of orbitals often changes a share by 10 to 60% of itself, and typically moves a centre by 0.1 eV, or by 0.3 for an early metal's d and 0.7 for a metal's p."}, "notes": ["Our DFT code projects the states on free atoms' orbitals, made orthogonal by Löwdin's method, and our own script averages over energy, so counts and shares are approximate.", "A shell's centre is the mean energy of the middle 80% of its filled states, over all its element's atoms, and its marks are the means around their 10% and 90% points. Its count includes its share of the bonds, so a formally empty shell has one too.", "What a shell has below the lowest energy that is counted, as in the 2s bands of N, O and F, is left out, so its count can be short.", "Energies are from the valence-band top, and states are counted down to −12 eV, or −17 for Ba 5p. A shell may have gaps between its marks, so its centre is a mean and needn't be a level. Weight in a distant band can pull a mark far out, and the centre too.", "The shares of the highest filled and the lowest empty state are means over any states that are degenerate with them. Those within 0.3 eV can differ, since a flatter band nearby can outweigh that state.", "The rest of the states lies in shells that aren't named, such as most elements' outer s, or in no orbital, as between the atoms. Most metals' empty p shells aren't projected on, so their neighbours' counts and shares take in part of that weight.", "The empty d shell of Ba is projected on for the shares, and not for the counts.", "The d shell of Ba is wide enough to take in part of the neighbours' states, so its weight in the filled states can be too high.", "These states are calculated without spin–orbit coupling, which would split Ba 5p, Br 4p and Os 5d.", "The remaining notes are on the crystal's structure and ground state.", "With spin–orbit coupling a gap in r²SCAN is usually too narrow, so it needn't be nearer the real one than the gap without.", "The magnetic orders were compared without spin–orbit coupling, which is strong on Os, and can change which is lowest.", "r²SCAN can choose the wrong magnetic order, or give one to a crystal that really has none."], "caution": "The crystal's structure or ground state is in some doubt; see the notes after the results.", "values": {"filled_shells": {"Ba 5p": {"electrons_per_atom": 5.9, "centre_eV": -12.28, "lower_mark_eV": -12.7, "upper_mark_eV": -11.1}, "Os 5d": {"electrons_per_atom": 5.3, "centre_eV": -4.51, "lower_mark_eV": -6.6, "upper_mark_eV": -0.2}, "O 2p": {"electrons_per_atom": 5.0, "centre_eV": -3.4, "lower_mark_eV": -6.0, "upper_mark_eV": -1.4}, "Br 4p": {"electrons_per_atom": 5.7, "centre_eV": -3.21, "lower_mark_eV": -3.7, "upper_mark_eV": -2.8}}, "shares_within_0.3_eV_of_the_valence_band_top_percent": {"Os 5d": 46, "O 2p": 46, "Ba 5d": 5, "the rest": 3}, "shares_within_0.3_eV_of_the_conduction_band_bottom_percent": {"Os 5d": 60, "O 2p": 30, "Ba 5d": 7, "the rest": 3}, "shares_of_the_highest_filled_state_percent": {"O 2p": 48, "Os 5d": 46, "Ba 5d": 3, "the rest": 2}, "shares_of_the_lowest_empty_state_percent": {"Os 5d": 60, "O 2p": 26, "Ba 5d": 10, "the rest": 3}}, "structure": {"cell": {"a": 5.889, "c": 25.6}, "sites": [["Ba", "2c", "1/3", "2/3", 0.25], ["Ba", "4f", "1/3", "2/3", 0.089], ["Ba", "4f", "1/3", "2/3", 0.672], ["Os", "4e", 0, 0, 0.1995], ["O", "6h", 0.8413, 0.6826, 0.25], ["O", "12k", 0.1578, 0.3156, 0.1603], ["Br", "4f", "1/3", "2/3", 0.5449]], "relaxed_in": "r²SCAN", "starting_structure": "a guess, made by putting other elements into another crystal's structure, and relaxing or resizing it with learned potentials"}, "ground_state": {"method": "r²SCAN", "program": "our DFT code", "energy_above_hull_meV_per_atom": 0, "magnetic_order": "antiferromagnetic"}, "notes_on_the_results": {"notes": ["The highest energy at which Ba 5p holds most of the states is −11.77 eV, and the next band begins 4.90 eV above that.", "The remaining notes are on the crystal's structure and ground state.", "The ground state's band edges weren't searched for again with spin–orbit coupling, so its gap with that may be too wide.", "Without a U, the gap in r²SCAN of a compound with moments on an open d shell can be several times too narrow."]}, "run_times": {"this_property": ["Our DFT code, r²SCAN single point with density of states, 2 runs (72 atoms, 45 k-points, 180-point k-mesh for the density of states, spin-polarised): 29 to 35 min each on 16 vCPUs (Intel Xeon).", "Of these, the runs added for the analysis of the shells (methods run: r²SCAN) used 9.4 vCPU-hours.", "Of these, the runs added for the analysis of the band edges (methods run: r²SCAN) used 7.7 vCPU-hours.", "A calculation may also rest on runs that weren't added for it."]}}